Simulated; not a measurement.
{"series": "H in elemental metals, between the sites", "what_changes": "the host", "about": "These values are gathered from the members' own records, and the series may have further members that aren't given here. A pair of members is compared in the methods that have both. The methods disagree on it if two put it in opposite orders, each by more than any stated margin, and it's otherwise too close to tell if one is within that margin. Signs are counted likewise. A percentage is null where the mean size is within the margin. Agreement between methods doesn't show that they're right.", "quantities": [{"quantity": "the static solution energy from the guest's element, in eV", "methods_and_checks": [{"for": ["Al", "Ti", "V", "Cu", "Zr", "Nb", "Mo", "Ru", "Rh", "Pd", "Ag", "Hf", "Ta", "β-Ta", "W", "β-W", "Re", "Os", "Ir", "Pt", "Au"], "about": "The guest's element is taken as H₂ gas. Calculated in VASP, in an ideal crystal, at r²SCAN's structures, which began from learned potentials' searches. The other methods are single points. A check against measurements of hydrogen in metals met our marks for the heats of solution, solubilities and vacancies' binding or dissociation energies."}, {"for": ["Fe", "Co", "fcc Co", "Ni"], "about": "The guest's element is taken as H₂ gas. Calculated in VASP, in an ideal crystal, at RPBE's structures, which began from learned potentials' searches. The other methods are single points. A check against measurements of hydrogen in metals met our marks for the heats of solution, solubilities and vacancies' binding or dissociation energies."}], "members": [{"member": "Al", "note": "Its own record lists a doubt.", "r²SCAN": 0.84, "r²SCAN+rVV10": 0.81, "PBEsol": 0.67, "RPBE": 0.93}, {"member": "Ti", "r²SCAN": -0.53, "r²SCAN+rVV10": -0.56, "PBEsol": -0.59, "RPBE": -0.29}, {"member": "V", "note": "Its own record lists a doubt.", "r²SCAN": -0.46, "r²SCAN+rVV10": -0.5, "PBEsol": -0.51, "RPBE": -0.24}, {"member": "Fe", "RPBE": 0.29, "r²SCAN": 0.06, "PBEsol": 0.15}, {"member": "Co", "RPBE": 0.22, "r²SCAN": 0.15, "PBEsol": -0.14}, {"member": "fcc Co", "RPBE": 0.31, "r²SCAN": 0.39, "PBEsol": -0.09}, {"member": "Ni", "RPBE": 0.24, "r²SCAN": 0.23, "PBEsol": -0.11}, {"member": "Cu", "r²SCAN": 0.45, "r²SCAN+rVV10": 0.43, "PBEsol": 0.29, "RPBE": 0.59}, {"member": "Zr", "r²SCAN": -0.55, "r²SCAN+rVV10": -0.58, "PBEsol": -0.57, "RPBE": -0.33}, {"member": "Nb", "r²SCAN": -0.49, "r²SCAN+rVV10": -0.52, "PBEsol": -0.53, "RPBE": -0.27}, {"member": "Mo", "r²SCAN": 0.61, "r²SCAN+rVV10": 0.59, "PBEsol": 0.47, "RPBE": 0.73}, {"member": "Ru", "r²SCAN": 0.3, "r²SCAN+rVV10": 0.27, "PBEsol": 0.1, "RPBE": 0.4}, {"member": "Rh", "r²SCAN": 0.27, "r²SCAN+rVV10": 0.24, "PBEsol": 0.07, "RPBE": 0.35}, {"member": "Pd", "note": "Its own record lists a doubt.", "r²SCAN": -0.09, "r²SCAN+rVV10": -0.12, "PBEsol": -0.34, "RPBE": 0.05}, {"member": "Ag", "r²SCAN": 0.74, "r²SCAN+rVV10": 0.67, "PBEsol": 0.41, "RPBE": 0.93}, {"member": "Hf", "r²SCAN": -0.44, "r²SCAN+rVV10": -0.47, "PBEsol": -0.44, "RPBE": -0.22}, {"member": "Ta", "r²SCAN": -0.48, "r²SCAN+rVV10": -0.52, "PBEsol": -0.51, "RPBE": -0.26}, {"member": "β-Ta", "r²SCAN": -0.64, "r²SCAN+rVV10": -0.68, "PBEsol": -0.72, "RPBE": -0.43}, {"member": "W", "r²SCAN": 0.94, "r²SCAN+rVV10": 0.92, "PBEsol": 0.8, "RPBE": 1.05}, {"member": "β-W", "r²SCAN": 0.53, "r²SCAN+rVV10": 0.5, "PBEsol": 0.33, "RPBE": 0.65}, {"member": "Re", "r²SCAN": 0.12, "r²SCAN+rVV10": 0.08, "PBEsol": -0.05, "RPBE": 0.29}, {"member": "Os", "r²SCAN": 0.93, "r²SCAN+rVV10": 0.9, "PBEsol": 0.71, "RPBE": 1.03}, {"member": "Ir", "r²SCAN": 1.06, "r²SCAN+rVV10": 1.04, "PBEsol": 0.85, "RPBE": 1.12}, {"member": "Pt", "note": "Its own record lists a doubt.", "r²SCAN": 0.52, "r²SCAN+rVV10": 0.53, "PBEsol": 0.46, "RPBE": 0.63}, {"member": "Au", "r²SCAN": 0.93, "r²SCAN+rVV10": 0.9, "PBEsol": 0.71, "RPBE": 1.03}], "agreement": {"margin": 0.03, "all methods": {"on_each_member's_sign": {"agree": 20, "disagree": 5}, "on_each_pair's_order": {"agree": 271, "disagree": 12, "too_close_to_tell": 17}}, "PBEsol against r²SCAN": {"on_each_member's_sign": {"agree": 21, "disagree": 4}, "on_each_pair's_order": {"agree": 274, "disagree": 12, "too_close_to_tell": 14}, "mean_difference": -0.159, "mean_absolute_difference_as_percent_of_the_mean_size": 32.5, "mean_absolute_difference_in_changes_between_members_as_percent_of_their_mean_size": 22.3}, "RPBE against r²SCAN": {"on_each_member's_sign": {"agree": 24, "disagree": 1}, "on_each_pair's_order": {"agree": 277, "disagree": 5, "too_close_to_tell": 18}, "mean_difference": 0.136, "mean_absolute_difference_as_percent_of_the_mean_size": 28.0, "mean_absolute_difference_in_changes_between_members_as_percent_of_their_mean_size": 13.7}, "r²SCAN+rVV10 against r²SCAN": {"on_each_member's_sign": {"agree": 21, "disagree": 0}, "on_each_pair's_order": {"agree": 200, "disagree": 0, "too_close_to_tell": 10}, "mean_difference": -0.03, "mean_absolute_difference_as_percent_of_the_mean_size": 5.5, "mean_absolute_difference_in_changes_between_members_as_percent_of_their_mean_size": 1.9}}}, {"quantity": "the static migration barrier in the easiest direction, in eV", "methods_and_checks": [{"for": ["Al", "Ti", "V", "Cu", "Zr", "Nb", "Mo", "Ru", "Rh", "Pd", "Ag", "Hf", "Ta", "β-Ta", "W", "β-W", "Re", "Os", "Ir", "Pt", "Au"], "about": "Calculated in VASP, in an ideal crystal, at r²SCAN's structures, which began from learned potentials' searches. The other methods are single points. A check against measurements of hydrogen in metals missed our marks for the activation energies."}, {"for": ["Fe", "Co", "fcc Co", "Ni"], "about": "Calculated in VASP, in an ideal crystal, at RPBE's structures, which began from learned potentials' searches. The other methods are single points. A check against measurements of hydrogen in metals missed our marks for the activation energies."}], "members": [{"member": "Al", "note": "Its own record lists a doubt.", "r²SCAN": 0.22, "r²SCAN+rVV10": 0.22, "PBEsol": 0.19, "RPBE": 0.19}, {"member": "Ti", "r²SCAN": 0.55, "r²SCAN+rVV10": 0.57, "PBEsol": 0.55, "RPBE": 0.47}, {"member": "V", "note": "Its own record lists a doubt.", "r²SCAN": 0.1, "r²SCAN+rVV10": 0.1, "PBEsol": 0.1, "RPBE": 0.1}, {"member": "Fe", "note": "Its own record lists a doubt.", "RPBE": 0.09, "r²SCAN": 0.09, "PBEsol": 0.09}, {"member": "Co", "RPBE": 0.52, "r²SCAN": 0.57, "PBEsol": 0.62}, {"member": "fcc Co", "RPBE": 0.44, "r²SCAN": 0.57, "PBEsol": 0.53}, {"member": "Ni", "RPBE": 0.38, "r²SCAN": 0.4, "PBEsol": 0.47}, {"member": "Cu", "r²SCAN": 0.37, "r²SCAN+rVV10": 0.39, "PBEsol": 0.41, "RPBE": 0.32}, {"member": "Zr", "r²SCAN": 0.47, "r²SCAN+rVV10": 0.48, "PBEsol": 0.43, "RPBE": 0.42}, {"member": "Nb", "note": "Its own record lists a doubt.", "r²SCAN": 0.15, "r²SCAN+rVV10": 0.15, "PBEsol": 0.15, "RPBE": 0.15}, {"member": "Mo", "r²SCAN": 0.17, "r²SCAN+rVV10": 0.17, "PBEsol": 0.16, "RPBE": 0.16}, {"member": "Ru", "r²SCAN": 0.5, "r²SCAN+rVV10": 0.52, "PBEsol": 0.57, "RPBE": 0.49}, {"member": "Rh", "r²SCAN": 0.38, "r²SCAN+rVV10": 0.41, "PBEsol": 0.49, "RPBE": 0.37}, {"member": "Pd", "note": "Its own record lists a doubt.", "r²SCAN": 0.12, "r²SCAN+rVV10": 0.14, "PBEsol": 0.27, "RPBE": 0.13}, {"member": "Ag", "r²SCAN": 0.17, "r²SCAN+rVV10": 0.2, "PBEsol": 0.26, "RPBE": 0.13}, {"member": "Hf", "r²SCAN": 0.5, "r²SCAN+rVV10": 0.51, "PBEsol": 0.48, "RPBE": 0.43}, {"member": "Ta", "r²SCAN": 0.19, "r²SCAN+rVV10": 0.19, "PBEsol": 0.18, "RPBE": 0.18}, {"member": "β-Ta", "r²SCAN": 0.49, "r²SCAN+rVV10": 0.5, "PBEsol": 0.49, "RPBE": 0.45}, {"member": "W", "r²SCAN": 0.22, "r²SCAN+rVV10": 0.22, "PBEsol": 0.21, "RPBE": 0.2}, {"member": "β-W", "r²SCAN": 0.28, "r²SCAN+rVV10": 0.29, "PBEsol": 0.3, "RPBE": 0.27}, {"member": "Re", "r²SCAN": 0.45, "r²SCAN+rVV10": 0.47, "PBEsol": 0.53, "RPBE": 0.44}, {"member": "Os", "r²SCAN": 0.42, "r²SCAN+rVV10": 0.44, "PBEsol": 0.5, "RPBE": 0.41}, {"member": "Ir", "r²SCAN": 0.32, "r²SCAN+rVV10": 0.34, "PBEsol": 0.45, "RPBE": 0.33}, {"member": "Pt", "note": "Its own record lists a doubt.", "r²SCAN": 0.11, "r²SCAN+rVV10": 0.11, "PBEsol": 0.1, "RPBE": 0.08}, {"member": "Au", "r²SCAN": 0.17, "r²SCAN+rVV10": 0.16, "PBEsol": 0.11, "RPBE": 0.15}], "agreement": {"margin": 0.03, "all methods": {"on_each_member's_sign": {"agree": 25, "disagree": 0}, "on_each_pair's_order": {"agree": 224, "disagree": 15, "too_close_to_tell": 61}}, "PBEsol against r²SCAN": {"on_each_member's_sign": {"agree": 25, "disagree": 0}, "on_each_pair's_order": {"agree": 230, "disagree": 14, "too_close_to_tell": 56}, "mean_difference": 0.0264, "mean_absolute_difference_as_percent_of_the_mean_size": 14.0, "mean_absolute_difference_in_changes_between_members_as_percent_of_their_mean_size": 33.5}, "RPBE against r²SCAN": {"on_each_member's_sign": {"agree": 25, "disagree": 0}, "on_each_pair's_order": {"agree": 245, "disagree": 1, "too_close_to_tell": 54}, "mean_difference": -0.0272, "mean_absolute_difference_as_percent_of_the_mean_size": 9.0, "mean_absolute_difference_in_changes_between_members_as_percent_of_their_mean_size": 17.3}, "r²SCAN+rVV10 against r²SCAN": {"on_each_member's_sign": {"agree": 21, "disagree": 0}, "on_each_pair's_order": {"agree": 179, "disagree": 0, "too_close_to_tell": 31}, "mean_difference": 0.011, "mean_absolute_difference_as_percent_of_the_mean_size": 3.9, "mean_absolute_difference_in_changes_between_members_as_percent_of_their_mean_size": 7.3}}}, {"quantity": "log₁₀ of a lone interstitial's diffusivity in m²/s, in the fastest direction at 400 °C, by transition-state theory with the guest's own vibrations", "methods_and_checks": [{"for": ["Al", "Ti", "V", "Cu", "Zr", "Nb", "Mo", "Ru", "Rh", "Pd", "Ag", "Hf", "Ta", "β-Ta", "W", "β-W", "Re", "Os", "Ir", "Pt", "Au"], "about": "Calculated in VASP, in an ideal crystal, at r²SCAN's structures, which began from learned potentials' searches. The other methods are single points. A check against measurements of hydrogen in metals missed our marks for the activation energies."}, {"for": ["Fe", "Co", "fcc Co", "Ni"], "about": "Calculated in VASP, in an ideal crystal, at RPBE's structures, which began from learned potentials' searches. The other methods are single points. A check against measurements of hydrogen in metals missed our marks for the activation energies."}], "members": [{"member": "Al", "note": "Its own record lists a doubt.", "r²SCAN": -7.9, "r²SCAN+rVV10": -7.9, "PBEsol": -7.7, "RPBE": -7.6}, {"member": "Ti", "r²SCAN": -10.4, "r²SCAN+rVV10": -10.5, "PBEsol": -10.4, "RPBE": -9.8}, {"member": "V", "note": "Its own record lists a doubt.", "r²SCAN": -7.4, "r²SCAN+rVV10": -7.4, "PBEsol": -7.3, "RPBE": -7.4}, {"member": "Fe", "note": "Its own record lists a doubt.", "RPBE": -7.4, "r²SCAN": -7.4, "PBEsol": -7.4}, {"member": "Co", "RPBE": -10.4, "r²SCAN": -10.7, "PBEsol": -11.1}, {"member": "fcc Co", "RPBE": -9.8, "r²SCAN": -10.8, "PBEsol": -10.5}, {"member": "Ni", "RPBE": -9.5, "r²SCAN": -9.7, "PBEsol": -10.2}, {"member": "Cu", "r²SCAN": -9.4, "r²SCAN+rVV10": -9.5, "PBEsol": -9.7, "RPBE": -9.0}, {"member": "Zr", "r²SCAN": -9.7, "r²SCAN+rVV10": -9.8, "PBEsol": -9.7, "RPBE": -9.2}, {"member": "Nb", "note": "Its own record lists a doubt.", "r²SCAN": -7.7, "r²SCAN+rVV10": -7.7, "PBEsol": -7.7, "RPBE": -7.7}, {"member": "Mo", "r²SCAN": -7.9, "r²SCAN+rVV10": -7.9, "PBEsol": -7.8, "RPBE": -7.8}, {"member": "Ru", "r²SCAN": -10.5, "r²SCAN+rVV10": -10.6, "PBEsol": -11.0, "RPBE": -10.4}, {"member": "Rh", "r²SCAN": -9.7, "r²SCAN+rVV10": -9.9, "PBEsol": -10.5, "RPBE": -9.7}, {"member": "Pd", "note": "Its own record lists a doubt.", "r²SCAN": -8.6, "r²SCAN+rVV10": -8.8, "PBEsol": -9.8, "RPBE": -8.7}, {"member": "Ag", "r²SCAN": -8.2, "r²SCAN+rVV10": -8.4, "PBEsol": -8.8, "RPBE": -8.0}, {"member": "Hf", "r²SCAN": -9.8, "r²SCAN+rVV10": -9.9, "PBEsol": -9.8, "RPBE": -9.2}, {"member": "Ta", "r²SCAN": -8.1, "r²SCAN+rVV10": -8.1, "PBEsol": -8.0, "RPBE": -8.0}, {"member": "β-Ta", "r²SCAN": -9.7, "r²SCAN+rVV10": -9.8, "PBEsol": -9.7, "RPBE": -9.4}, {"member": "W", "r²SCAN": -8.3, "r²SCAN+rVV10": -8.3, "PBEsol": -8.3, "RPBE": -8.2}, {"member": "β-W", "r²SCAN": -8.8, "r²SCAN+rVV10": -8.8, "PBEsol": -8.8, "RPBE": -8.7}, {"member": "Re", "r²SCAN": -10.4, "r²SCAN+rVV10": -10.5, "PBEsol": -10.9, "RPBE": -10.2}, {"member": "Os", "r²SCAN": -10.1, "r²SCAN+rVV10": -10.2, "PBEsol": -10.7, "RPBE": -10.0}, {"member": "Ir", "r²SCAN": -9.9, "r²SCAN+rVV10": -10.1, "PBEsol": -10.9, "RPBE": -10.0}, {"member": "Pt", "note": "Its own record lists a doubt.", "r²SCAN": -7.6, "r²SCAN+rVV10": -7.6, "PBEsol": -8.0, "RPBE": -7.6}, {"member": "Au", "r²SCAN": -7.6, "r²SCAN+rVV10": -7.6, "PBEsol": -7.5, "RPBE": -7.5}], "agreement": {"margin": 0.3, "all methods": {"on_each_member's_sign": {"agree": 25, "disagree": 0}, "on_each_pair's_order": {"agree": 216, "disagree": 3, "too_close_to_tell": 81}}, "PBEsol against r²SCAN": {"on_each_member's_sign": {"agree": 25, "disagree": 0}, "on_each_pair's_order": {"agree": 219, "disagree": 3, "too_close_to_tell": 78}, "mean_difference": -0.236, "mean_absolute_difference_as_percent_of_the_mean_size": 3.4, "mean_absolute_difference_in_changes_between_members_as_percent_of_their_mean_size": 32.3}, "RPBE against r²SCAN": {"on_each_member's_sign": {"agree": 25, "disagree": 0}, "on_each_pair's_order": {"agree": 225, "disagree": 1, "too_close_to_tell": 74}, "mean_difference": 0.204, "mean_absolute_difference_as_percent_of_the_mean_size": 2.4, "mean_absolute_difference_in_changes_between_members_as_percent_of_their_mean_size": 20.0}, "r²SCAN+rVV10 against r²SCAN": {"on_each_member's_sign": {"agree": 21, "disagree": 0}, "on_each_pair's_order": {"agree": 167, "disagree": 0, "too_close_to_tell": 43}, "mean_difference": -0.0762, "mean_absolute_difference_as_percent_of_the_mean_size": 0.9, "mean_absolute_difference_in_changes_between_members_as_percent_of_their_mean_size": 6.7}}}]}